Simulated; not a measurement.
{"formula": "YHf4S8", "space_group": "R-3m", "property": "plasma frequency and Fermi velocity", "method": {"name": "r²SCAN", "program": "The DFT code and BoltzTraP2 26.3.1", "known_error": "In our tests on 28 metals, its plasma frequencies missed the measured ones by 13% in the median and were mostly too high, most of all in the magnets Fe and FeSn, at 1.7 and 2.6 times the measured."}, "notes": ["BoltzTraP2 interpolated the bands from 580 irreducible k-points. The sums over the Fermi surface are at 300 K, without spin–orbit coupling. The plasma frequency is Drude's, unscreened. All electrons are taken to have one mean free path λ, which isn't calculated. Correlations that make electrons heavier are left out."], "structure": {"cell": {"a": 7.211, "c": 19.144}, "sites": [["Y", "3a", 0, 0, 0], ["Hf", "3b", 0, 0, 0.5], ["Hf", "9d", 0.5, 0, 0.5], ["S", "6c", 0, 0, 0.2424], ["S", "18h", 0.164, 0.836, 0.5789]], "relaxed_in": "r²SCAN", "starting_structure": "a guess, made by putting other elements into another crystal's structure, and relaxing or resizing it with learned potentials"}, "values": {"plasma_frequency_eV": 3.65, "rms_fermi_velocity_1e5_m_per_s": 6.47, "resistivity_times_mean_free_path_1e-16_ohm_m2": 24.5, "lowest_plasma_frequency_eV": 2.11, "highest_plasma_frequency_eV": 4.21, "resistivity_times_mean_free_path_along_best_axis_1e-16_ohm_m2": 18.3, "resistivity_times_mean_free_path_along_worst_axis_1e-16_ohm_m2": 75.5}, "ground_state": {"method": "r²SCAN", "program": "dft", "energy_above_hull_meV_per_atom": 0, "magnetic_order": "none"}, "notes_on_the_results": {"notes": ["The plasma frequency is 4.21 eV in the ab plane and 2.11 along c, with a root mean square of 3.65. On their own k-mesh, these sums have 0.27 states per eV and atom at the Fermi level.", "The resistivity times λ is 18.3 × 10⁻¹⁶ Ω m² in the ab plane and 75.5 along c, with a harmonic mean of 24.5."]}, "run_times": {"this_property": ["r²SCAN single point with band energies, 7 runs (13 atoms, 196 k-points): from 11 s (bands at 40 k-points) to 36 s (bands at 320 k-points) on 16 vCPUs (AMD EPYC), summing to 2.9 min.", "BoltzTraP2, band interpolation and Boltzmann transport, 4 runs (13 atoms, 4 bands): from 4 s (40 irreducible k-points) to 4 s (580 irreducible k-points) on 4 vCPUs (AMD EPYC), summing to 16 s.", "Together these used 47 vCPU-minutes."]}}